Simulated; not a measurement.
{"material": "P-3m1 SrMg₂Bi₂(0001) on C2/c Ta₂O₅(100)", "family": "junctions of semiconductors and insulators", "design": {"substrate": "Ta2O5", "film": "SrMg2Bi2", "fit": 1}, "method": "One abrupt interface between two stoichiometric slabs in vacuum, at 0 K, with the film strained to the substrate. Indices are on the axes of each space group's standard setting. Each crystal was relaxed beforehand in r²SCAN+rVV10 in VASP. The learned potential PET-MAD ranked its faces and endings, and with D3 chose the arrangement, and but for magnetic metals and some other magnets set the film's thinning and inner displacements and each slab's far face, which DFT holds as they are. r²SCAN+rVV10 in our DFT code (PAW, 480 eV, dipole correction) relaxed up to 6 Å on each side of the interface, and the same atoms of each slab alone, for up to three pairs of endings. The values are those of the pair with the highest work of separation less the cost of its two cuts, which is the potential's less what the bare slabs gain in DFT. Band edges are those of the unstrained bulk crystals in HSE06, plus any spin–orbit shift, lined up by the atoms' potentials in each slab's middle, and followed to the interface along any field there. The spin–orbit shifts of SrMg₂Bi₂ are HSE06's own, on that build. They're how far the whole zone's edges move, against the mean potential, when the coupling is turned on. The spin–orbit shifts of Ta₂O₅ are from r²SCAN in VASP.", "check_against_measurements": {"summary": "The valence offsets were compared with published measurements on 103 pairs, whatever face was measured, and the conduction offsets on 40, many of them derived from measured gaps. They were 0.91 and 0.93 eV off (root mean square). Half of the valence offsets were within 0.38 eV, but 19 missed by over 1 eV, and the worst by 3.9 eV. Sorted afterwards, those with a face that is said to be made neutral by a partly filled plane, or with a warning of a field, did no better than predicting no change, and those with a gap of over 6 eV were about 1.2 eV off. The work and the dipole are unchecked. About a fifth of the library was added after this comparison: most of its magnets, ordered alloys and semimetals, every crystal of over 24 atoms, and those with Pr, Nd or a noble gas.", "properties": {"valence offset": {"bar": "missed, with a mean error in a change of 0.92 eV, against a bar of 0.35 and 1.76 for predicting no change", "least_change_taken_as_resolved": "0.95 eV"}, "conduction offset": {"bar": "missed, with a mean error in a change of 0.70 eV, against a bar of 0.35 and 1.42 for predicting no change", "least_change_taken_as_resolved": "0.95 eV"}}}, "known_limit": "Our DFT code often warns that a k-mesh, which is shifted off Γ, lacks the crystal's symmetry. For 107 bulk crystals with that warning, the HSE06 gaps were within 0.1 eV of VASP's. Its effect on the slabs is untested.", "warnings": ["This is the B form of Ta₂O₅, which is made under pressure, and not the form of usual films.", "Nothing tests how far the two crystals would react in time, or whether this interface could be grown. Other faces, endings or oxygen contents can give very different values."], "caution": "Some of these results are doubtful; see the notes after them.", "substrate": {"formula": "Ta2O5", "space_group": "C2/c", "lattice_lengths_A": [12.798, 4.838, 5.511], "face": "(100)", "cells_in_the_ending": 1, "outer_planes_before_relaxing": "O₂, Ta₂ at 0.8 Å, O₂ at 1.2 Å, O₂ at 2.5 Å", "on_the_relaxed_bare_face": "each element's outermost atom lies at a depth of 0.0 Å for O and 0.8 Å for Ta", "hse06_gap_eV": 4.66, "r2scan_rvv10_gap_without_spin_orbit_coupling_eV": 3.68, "spin_orbit_coupling_included": true, "bare_ionisation_energy_eV": 8.87, "bare_electron_affinity_eV": 4.2}, "film": {"formula": "SrMg2Bi2", "space_group": "P-3m1", "lattice_lengths_A": [4.796, 4.796, 7.939], "face": "(0001)", "cells_in_the_ending": 1, "outer_planes_before_relaxing": "Mg, Bi at 1.0 Å, Sr at 3.0 Å", "on_the_relaxed_bare_face": "each element's outermost atom lies at a depth of 0.0 Å for Mg, 0.6 Å for Bi and 2.7 Å for Sr", "note": "The lattice lengths are the unstrained crystal's, and the bare levels the strained film's.", "hse06_gap_eV": 0.48, "r2scan_rvv10_gap_without_spin_orbit_coupling_eV": 1.14, "spin_orbit_coupling_included": true, "bare_ionisation_energy_eV": 3.4, "bare_electron_affinity_eV": 2.92}, "fit": "4 cells of SrMg₂Bi₂(0001) on 3 of Ta₂O₅(100), with [11-20] along [010], in 80.0 Å² and 186 atoms; the film is strained by +0.9% and −0.5% in the plane and +0.0% along its normal", "values": {"valence_offset_eV": null, "conduction_offset_eV": null, "work_of_separation_J_per_m2": 0.76, "shortest_distance_across_A": 2.04, "interface_dipole_eV": null, "alignment": null}, "standard_errors": {"valence_offset_eV": null, "conduction_offset_eV": null, "interface_dipole_eV": null}, "definitions": {"valence_offset_eV": "The film's valence edge less the substrate's.", "conduction_offset_eV": "The film's conduction edge less the substrate's.", "work_of_separation_J_per_m2": "The energy to part the interface into two relaxed slabs, with the film still strained.", "shortest_distance_across_A": "The shortest distance between an atom of the substrate and one of the film.", "interface_dipole_eV": "How far joining raises the film's levels against the substrate's, from where a common vacuum level puts them.", "standard_errors": "Rough allowances for tied endings, a field in a slab, charge in r²SCAN's bands or a semimetal's gap on the k-mesh. They aren't statistical, and leave out the method's own error."}, "search": ["the learned potential PET-MAD, with D3's dispersion, relaxed 32 placings, and has a work of separation of 0.87 J/m² for this one", "Ta₂O₅ ends, before relaxing and in one cell of its face, in O₂, Ta₂ at 0.8 Å, O₂ at 1.2 Å, O₂ at 2.5 Å", "SrMg₂Bi₂ ends, before relaxing and in one cell of its face, in Mg, Bi at 1.0 Å, Sr at 3.0 Å"], "other_endings": [], "bonding": "shortest distance across 2.04 Å (Mg–O, the film's atom first); contacts within 1.17 times their covalent radii and 0.7 Å of both atoms' shortest: Mg–O 6.3 per nm² at 2.04–2.15 Å, Bi–Ta 2.5 per nm² at 3.32–3.51 Å", "structure": {"cell_A": [[4.838, 0.0, 0.0], [0.0, 16.533, 0.0], [0.0, 0.0, 56.0]], "symbols": "O O Ta Ta O O O O O O Ta Ta O O O O Ta Ta O O O O O O Ta Ta O O O O Ta Ta O O O O O O Ta Ta O O O O Ta Ta O O O O O O Ta Ta O O O O Ta Ta O O O O O O Ta Ta O O O O Ta Ta O O O O O O Ta Ta O O O O Ta Ta O O O O O O Ta Ta O O O O Ta Ta O O O O O O Ta Ta O O O O Ta Ta O O O O O O Ta Ta O O Mg Bi Sr Bi Mg Mg Bi Sr Bi Mg Mg Bi Sr Bi Mg Mg Bi Sr Bi Mg Mg Bi Sr Bi Mg Mg Bi Sr Bi Mg Mg Bi Sr Bi Mg Mg Bi Sr Bi Mg Mg Bi Sr Bi Mg Mg Bi Sr Bi Mg Mg Bi Sr Bi Mg Mg Bi Sr Bi Mg", "substrate_atoms": 126, "positions_from_the_learned_potential_A": [[0.14, 5.14, 7.45], [4.69, 2.39, 7.45], [1.07, 3.65, 8.26], [3.75, 0.89, 8.26], [2.27, 2.12, 8.26], [2.56, 4.88, 8.26], [4.34, 0.99, 10.05], [0.49, 3.74, 10.05], [2.7, 2.86, 11.39], [2.14, 0.11, 11.39], [3.64, 1.34, 11.78], [1.2, 4.09, 11.78], [4.49, 5.05, 12.6], [0.35, 2.29, 12.6], [2.77, 1.22, 13.7], [2.07, 3.98, 13.7], [3.61, 4.94, 14.52], [1.23, 2.19, 14.52], [4.56, 3.41, 14.9], [0.27, 0.66, 14.9], [1.96, 2.55, 16.25], [2.88, 5.3, 16.25], [0.27, 4.44, 17.6], [4.56, 1.68, 17.6], [1.23, 2.91, 17.98], [3.61, 0.15, 17.98], [2.07, 1.12, 18.8], [2.77, 3.88, 18.8], [0.35, 2.8, 19.95], [4.5, 0.05, 19.93], [1.18, 1.0, 20.76], [3.63, 3.73, 20.69], [2.13, 4.97, 21.13], [2.7, 2.22, 21.14], [4.31, 4.11, 22.48], [0.54, 1.38, 22.57], [2.43, 0.11, 24.13], [2.31, 2.99, 24.28], [3.72, 4.27, 24.24], [1.1, 1.43, 24.38], [4.77, 2.86, 25.14], [0.36, 5.43, 25.01], [0.14, 10.65, 7.45], [4.69, 7.9, 7.45], [1.07, 9.16, 8.26], [3.75, 6.4, 8.26], [2.27, 7.63, 8.26], [2.56, 10.39, 8.26], [4.34, 6.5, 10.05], [0.49, 9.25, 10.05], [2.7, 8.37, 11.39], [2.14, 5.62, 11.39], [3.64, 6.85, 11.78], [1.2, 9.61, 11.78], [4.49, 10.56, 12.6], [0.35, 7.8, 12.6], [2.77, 6.73, 13.7], [2.07, 9.49, 13.7], [3.61, 10.45, 14.52], [1.23, 7.7, 14.52], [4.56, 8.93, 14.9], [0.27, 6.17, 14.9], [1.96, 8.06, 16.25], [2.88, 10.81, 16.25], [0.27, 9.95, 17.6], [4.56, 7.19, 17.6], [1.23, 8.42, 17.98], [3.61, 5.66, 17.98], [2.07, 6.63, 18.8], [2.77, 9.39, 18.8], [0.35, 8.31, 19.93], [4.48, 5.56, 19.93], [1.21, 6.49, 20.67], [3.63, 9.25, 20.69], [2.15, 10.49, 21.14], [2.7, 7.73, 21.13], [4.36, 9.61, 22.49], [0.5, 6.9, 22.45], [2.7, 5.9, 24.13], [2.24, 8.6, 24.21], [3.77, 9.78, 24.23], [1.13, 7.02, 24.18], [4.62, 8.17, 25.13], [0.22, 11.04, 25.12], [0.14, 16.16, 7.45], [4.69, 13.41, 7.45], [1.07, 14.67, 8.26], [3.75, 11.91, 8.26], [2.27, 13.14, 8.26], [2.56, 15.9, 8.26], [4.34, 12.01, 10.05], [0.49, 14.76, 10.05], [2.7, 13.89, 11.39], [2.14, 11.13, 11.39], [3.64, 12.36, 11.78], [1.2, 15.12, 11.78], [4.49, 16.07, 12.6], [0.35, 13.31, 12.6], [2.77, 12.24, 13.7], [2.07, 15.0, 13.7], [3.61, 15.97, 14.52], [1.23, 13.21, 14.52], [4.56, 14.44, 14.9], [0.27, 11.68, 14.9], [1.96, 13.57, 16.25], [2.88, 16.33, 16.25], [0.27, 15.46, 17.6], [4.56, 12.7, 17.6], [1.23, 13.93, 17.98], [3.61, 11.17, 17.98], [2.07, 12.14, 18.8], [2.77, 14.9, 18.8], [0.34, 13.81, 19.91], [4.49, 11.05, 19.91], [1.22, 11.99, 20.63], [3.62, 14.76, 20.63], [2.15, 16.01, 21.13], [2.68, 13.25, 21.12], [4.46, 15.2, 22.34], [0.39, 12.32, 22.37], [2.62, 11.28, 24.14], [2.31, 13.96, 23.89], [3.74, 15.21, 24.04], [1.11, 12.51, 24.05], [4.76, 13.77, 24.85], [4.74, 16.51, 25.12], [3.73, 13.32, 48.55], [1.31, 11.95, 47.99], [1.32, 14.7, 45.87], [3.74, 13.33, 43.84], [1.32, 11.96, 42.88], [3.74, 13.33, 40.89], [1.32, 11.96, 39.93], [1.32, 14.71, 37.92], [3.74, 13.33, 35.9], [1.32, 11.96, 34.94], [3.74, 13.33, 32.95], [1.32, 11.96, 31.99], [1.22, 14.77, 29.81], [3.45, 13.32, 27.93], [0.74, 11.58, 27.08], [1.31, 9.18, 48.55], [3.73, 7.81, 47.99], [3.74, 10.57, 45.87], [1.32, 9.2, 43.84], [3.74, 7.83, 42.88], [1.32, 9.19, 40.89], [3.73, 7.82, 39.93], [3.74, 10.58, 37.92], [1.32, 9.2, 35.9], [3.74, 7.83, 34.94], [1.32, 9.19, 32.95], [3.73, 7.82, 31.99], [3.76, 10.58, 29.99], [1.52, 9.1, 28.15], [4.01, 7.77, 27.05], [3.73, 5.05, 48.55], [1.31, 3.68, 47.99], [1.32, 6.44, 45.87], [3.74, 5.06, 43.84], [1.32, 3.69, 42.88], [3.74, 5.06, 40.89], [1.32, 3.69, 39.93], [1.32, 6.44, 37.92], [3.74, 5.06, 35.9], [1.32, 3.69, 34.94], [3.74, 5.06, 32.95], [1.32, 3.69, 31.99], [1.19, 6.35, 29.9], [3.41, 5.02, 27.83], [0.97, 4.01, 26.52], [1.31, 0.92, 48.55], [3.73, 16.08, 47.99], [3.74, 2.3, 45.87], [1.32, 0.93, 43.84], [3.74, 16.09, 42.88], [1.32, 0.93, 40.89], [3.73, 16.09, 39.93], [3.74, 2.31, 37.92], [1.32, 0.93, 35.9], [3.74, 16.09, 34.94], [1.32, 0.93, 32.95], [3.73, 16.09, 31.99], [3.88, 2.35, 29.87], [1.62, 1.2, 27.77], [4.1, 16.32, 27.07]], "relaxed_positions_A": [[0.14, 5.14, 7.45], [4.69, 2.39, 7.45], [1.07, 3.65, 8.26], [3.75, 0.89, 8.26], [2.27, 2.12, 8.26], [2.56, 4.88, 8.26], [4.34, 0.99, 10.05], [0.49, 3.74, 10.05], [2.7, 2.86, 11.39], [2.14, 0.11, 11.39], [3.64, 1.34, 11.78], [1.2, 4.09, 11.78], [4.49, 5.05, 12.6], [0.35, 2.29, 12.6], [2.77, 1.22, 13.7], [2.07, 3.98, 13.7], [3.61, 4.94, 14.52], [1.23, 2.19, 14.52], [4.56, 3.41, 14.9], [0.27, 0.66, 14.9], [1.96, 2.55, 16.25], [2.88, 5.3, 16.25], [0.27, 4.44, 17.6], [4.56, 1.68, 17.6], [1.23, 2.91, 17.98], [3.61, 0.15, 17.98], [2.07, 1.12, 18.8], [2.77, 3.88, 18.8], [0.35, 2.81, 19.94], [4.5, 0.07, 19.92], [1.17, 1.03, 20.81], [3.65, 3.77, 20.74], [2.13, 5.0, 21.11], [2.7, 2.24, 21.13], [4.28, 4.1, 22.51], [0.56, 1.37, 22.59], [2.43, 0.08, 24.14], [2.29, 3.0, 24.37], [3.71, 4.27, 24.32], [1.12, 1.4, 24.46], [4.75, 2.82, 25.13], [0.4, 5.39, 25.0], [0.14, 10.65, 7.45], [4.69, 7.9, 7.45], [1.07, 9.16, 8.26], [3.75, 6.4, 8.26], [2.27, 7.63, 8.26], [2.56, 10.39, 8.26], [4.34, 6.5, 10.05], [0.49, 9.25, 10.05], [2.7, 8.37, 11.39], [2.14, 5.62, 11.39], [3.64, 6.85, 11.78], [1.2, 9.61, 11.78], [4.49, 10.56, 12.6], [0.35, 7.8, 12.6], [2.77, 6.73, 13.7], [2.07, 9.49, 13.7], [3.61, 10.45, 14.52], [1.23, 7.7, 14.52], [4.56, 8.93, 14.9], [0.27, 6.17, 14.9], [1.96, 8.06, 16.25], [2.88, 10.81, 16.25], [0.27, 9.95, 17.6], [4.56, 7.19, 17.6], [1.23, 8.42, 17.98], [3.61, 5.66, 17.98], [2.07, 6.63, 18.8], [2.77, 9.39, 18.8], [0.35, 8.33, 19.91], [4.48, 5.57, 19.92], [1.2, 6.52, 20.69], [3.64, 9.28, 20.7], [2.17, 10.52, 21.12], [2.7, 7.76, 21.11], [4.4, 9.58, 22.47], [0.49, 6.87, 22.45], [2.73, 5.91, 24.11], [2.24, 8.58, 24.14], [3.78, 9.74, 24.22], [1.15, 7.0, 24.18], [4.61, 8.13, 25.1], [0.21, 11.01, 25.09], [0.14, 16.16, 7.45], [4.69, 13.41, 7.45], [1.07, 14.67, 8.26], [3.75, 11.91, 8.26], [2.27, 13.14, 8.26], [2.56, 15.9, 8.26], [4.34, 12.01, 10.05], [0.49, 14.76, 10.05], [2.7, 13.89, 11.39], [2.14, 11.13, 11.39], [3.64, 12.36, 11.78], [1.2, 15.12, 11.78], [4.49, 16.07, 12.6], [0.35, 13.31, 12.6], [2.77, 12.24, 13.7], [2.07, 15.0, 13.7], [3.61, 15.97, 14.52], [1.23, 13.21, 14.52], [4.56, 14.44, 14.9], [0.27, 11.68, 14.9], [1.96, 13.57, 16.25], [2.88, 16.33, 16.25], [0.27, 15.46, 17.6], [4.56, 12.7, 17.6], [1.23, 13.93, 17.98], [3.61, 11.17, 17.98], [2.07, 12.14, 18.8], [2.77, 14.9, 18.8], [0.35, 13.83, 19.89], [4.5, 11.07, 19.9], [1.21, 12.03, 20.67], [3.63, 14.81, 20.66], [2.15, 16.04, 21.13], [2.69, 13.28, 21.1], [4.46, 15.21, 22.36], [0.42, 12.31, 22.4], [2.64, 11.23, 24.05], [2.38, 13.91, 23.8], [3.76, 15.17, 24.08], [1.17, 12.49, 24.1], [4.85, 13.79, 24.85], [4.73, 16.53, 25.13], [3.68, 13.33, 48.47], [1.27, 11.96, 47.91], [1.27, 14.71, 45.79], [3.69, 13.34, 43.76], [1.27, 11.97, 42.8], [3.69, 13.34, 40.81], [1.27, 11.97, 39.85], [1.27, 14.72, 37.83], [3.69, 13.34, 35.82], [1.27, 11.97, 34.86], [3.69, 13.34, 32.87], [1.27, 11.97, 31.91], [1.18, 14.75, 29.84], [3.12, 13.33, 27.55], [0.61, 11.64, 27.03], [1.27, 9.19, 48.47], [3.69, 7.83, 47.91], [3.69, 10.58, 45.79], [1.27, 9.21, 43.76], [3.69, 7.84, 42.8], [1.27, 9.2, 40.81], [3.69, 7.83, 39.85], [3.69, 10.59, 37.83], [1.27, 9.21, 35.82], [3.69, 7.84, 34.86], [1.27, 9.2, 32.87], [3.69, 7.83, 31.91], [3.7, 10.6, 29.94], [1.52, 9.11, 27.99], [3.97, 7.77, 27.0], [3.68, 5.06, 48.47], [1.27, 3.69, 47.91], [1.27, 6.45, 45.79], [3.69, 5.08, 43.76], [1.27, 3.7, 42.8], [3.69, 5.07, 40.81], [1.27, 3.7, 39.85], [1.27, 6.45, 37.83], [3.69, 5.08, 35.82], [1.27, 3.7, 34.86], [3.69, 5.07, 32.87], [1.27, 3.7, 31.91], [1.2, 6.39, 29.87], [3.41, 5.01, 27.73], [1.0, 3.96, 26.49], [1.27, 0.93, 48.47], [3.69, 16.09, 47.91], [3.69, 2.31, 45.79], [1.27, 0.94, 43.76], [3.69, 16.1, 42.8], [1.27, 0.94, 40.81], [3.69, 16.1, 39.85], [3.69, 2.32, 37.83], [1.27, 0.94, 35.82], [3.69, 16.1, 34.86], [1.27, 0.94, 32.87], [3.69, 16.1, 31.91], [3.81, 2.38, 29.87], [1.58, 1.18, 27.74], [4.02, 16.3, 27.05]], "largest_force_eV_per_A": 0.067}, "notes_on_the_results": {"warnings": ["The slab of Ta₂O₅ carries a field. The values are less sure for that.", "The comparison with measurements had no search of the whole zone, and took every spin–orbit shift from r²SCAN, so it doesn't test how the edges of SrMg₂Bi₂ are found here."], "why_null": "Values of valence_offset_eV, conduction_offset_eV, interface_dipole_eV and alignment that aren't known to be sound are left out."}, "run_times": ["structure search with the learned potential PET-MAD and D3 (186 atoms): 404 s on 16 vCPUs (AMD EPYC).", "r²SCAN+rVV10 potentials and edges of a bulk crystal in our DFT code, 2 runs (5 to 14 atoms): 5 to 9 s each on 16 vCPUs (AMD EPYC, Intel Xeon).", "HSE06 band edges of a bulk crystal in our DFT code, 2 runs (5 to 14 atoms): 10 s each on 16 vCPUs (AMD EPYC).", "r²SCAN+rVV10 relaxation of a slab in our DFT code, 3 runs (60 to 186 atoms): 147 to 1,247 s each on 16 vCPUs (AMD EPYC, Intel Xeon).", "r²SCAN+rVV10 single point of a slab in our DFT code, 3 runs (60 to 186 atoms): 92 to 406 s each on 16 vCPUs (AMD EPYC, Intel Xeon).", "HSE06 band edges of Ta₂O₅, at listed points and over the zone, in our DFT code (14 atoms): 20 s on 16 vCPUs (AMD EPYC).", "HSE06 band edges of SrMg₂Bi₂, at listed points and over the zone, in our DFT code (5 atoms): 22 s on 16 vCPUs (Intel Xeon).", "HSE06 band edges of SrMg₂Bi₂ over the zone, without and with spin–orbit coupling, each started from r²SCAN, in our DFT code (5 atoms): 219 s on 16 vCPUs (Intel Xeon)."]}